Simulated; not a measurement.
{"series": "Ordered monolayers: R–SO₃H → RSO₃* + H*; bare RuO₂(110); 5.10 molecules per nm²", "what_changes": "the tail", "about": "These values are gathered from the members' own records, and the series may have further members that aren't given here. A pair of members is compared in the methods that have both. The methods disagree on it if two put it in opposite orders, each by more than any stated margin, and it's otherwise too close to tell if one is within that margin. Signs are counted likewise. A percentage is null where the mean size is within the margin. Agreement between methods doesn't show that they're right.", "quantities": [{"quantity": "the energy of the equation, per molecule, in eV", "methods_and_checks": ["Plane-wave PAW DFT in VASP 6.6.1, at 0 K with no vibrations. rev-vdW-DF2 relaxed the structures, and r²SCAN+rVV10, optB88-vdW and BEEF-vdW are single points on those. These calculations missed our marks against measured monolayers, as their changes of work function are off by 69 to 87%, mostly too negative, and their energies are unchecked. A second, harder search of 55 random layers found a packing over 0.1 eV lower for 3 of them, by up to 0.3 eV (16%). It moved their changes of work function, which depend strongly on the packing, by about 0.14 eV (12%) on average, and by up to 1.6 eV."], "members": [{"member": "R = butyl", "note": "Not every molecule has a bond to the face, going by distances. Protons moved as it relaxed. In each cell the molecules have given 1 to the face, where by the equation they give 2. The values are of the relaxed structure. A run with spin in rev-vdW-DF2, on the relaxations' k-points, kept 1.0 μB a cell, which the values leave out.", "rev-vdW-DF2": -2.2, "r²SCAN+rVV10": -2.44, "optB88-vdW": -2.49, "BEEF-vdW": -1.74}, {"member": "R = phenyl", "note": "This layer is overcrowded: in rev-vdW-DF2 that of 3.40 per nm², at -2.83 eV a molecule, is lower even per area. Not every molecule has a bond to the face, going by distances. A run with spin in rev-vdW-DF2, on the relaxations' k-points, kept 0.5 μB a cell, which the values leave out.", "rev-vdW-DF2": -1.77, "r²SCAN+rVV10": -1.97, "optB88-vdW": -2.03, "BEEF-vdW": -1.46}, {"member": "R = octyl", "note": "Not every molecule has a bond to the face, going by distances. Protons moved as it relaxed. In each cell the molecules have given 1 to the face, where by the equation they give 2. The values are of the relaxed structure. A run with spin in rev-vdW-DF2, on the relaxations' k-points, kept 1.0 μB a cell, which the values leave out.", "rev-vdW-DF2": -2.52, "r²SCAN+rVV10": -2.76, "optB88-vdW": -2.95, "BEEF-vdW": -1.97}, {"member": "R = dodecyl", "note": "Not every molecule has a bond to the face, going by distances. Protons moved as it relaxed. In each cell the molecules have given 1 to the face, where by the equation they give 2. The values are of the relaxed structure. A run with spin in rev-vdW-DF2, on the relaxations' k-points, kept 1.0 μB a cell, which the values leave out.", "rev-vdW-DF2": -2.88, "r²SCAN+rVV10": -3.09, "optB88-vdW": -3.44, "BEEF-vdW": -2.27}, {"member": "R = octadecyl", "note": "The layer's relaxation hadn't ended, at a largest force of 0.06 eV/Å. Not every molecule has a bond to the face, going by distances. A run with spin in rev-vdW-DF2, on the relaxations' k-points, kept 0.9 μB a cell, which the values leave out.", "rev-vdW-DF2": -3.31, "r²SCAN+rVV10": -3.48, "optB88-vdW": -4.08, "BEEF-vdW": -2.57}], "agreement": {"margin": 0.1, "all methods": {"on_each_member's_sign": {"agree": 5, "disagree": 0}, "on_each_pair's_order": {"agree": 10, "disagree": 0}}, "r²SCAN+rVV10 against rev-vdW-DF2": {"on_each_member's_sign": {"agree": 5, "disagree": 0}, "on_each_pair's_order": {"agree": 10, "disagree": 0}, "mean_difference": -0.212, "mean_absolute_difference_as_percent_of_the_mean_size": 8.4, "mean_absolute_difference_in_changes_between_members_as_percent_of_their_mean_size": 4.8}, "optB88-vdW against rev-vdW-DF2": {"on_each_member's_sign": {"agree": 5, "disagree": 0}, "on_each_pair's_order": {"agree": 10, "disagree": 0}, "mean_difference": -0.462, "mean_absolute_difference_as_percent_of_the_mean_size": 18.2, "mean_absolute_difference_in_changes_between_members_as_percent_of_their_mean_size": 34.3}, "BEEF-vdW against rev-vdW-DF2": {"on_each_member's_sign": {"agree": 5, "disagree": 0}, "on_each_pair's_order": {"agree": 10, "disagree": 0}, "mean_difference": 0.534, "mean_absolute_difference_as_percent_of_the_mean_size": 21.1, "mean_absolute_difference_in_changes_between_members_as_percent_of_their_mean_size": 26.9}}}, {"quantity": "the change of work function, in eV", "methods_and_checks": ["Plane-wave PAW DFT in VASP 6.6.1, at 0 K with no vibrations. rev-vdW-DF2 relaxed the structures, and r²SCAN+rVV10, optB88-vdW and BEEF-vdW are single points on those. These calculations missed our marks against measured monolayers, as their changes of work function are off by 69 to 87%, mostly too negative, and their energies are unchecked. A second, harder search of 55 random layers found a packing over 0.1 eV lower for 3 of them, by up to 0.3 eV (16%). It moved their changes of work function, which depend strongly on the packing, by about 0.14 eV (12%) on average, and by up to 1.6 eV."], "members": [{"member": "R = butyl", "note": "Not every molecule has a bond to the face, going by distances. Protons moved as it relaxed. In each cell the molecules have given 1 to the face, where by the equation they give 2. The values are of the relaxed structure. A run with spin in rev-vdW-DF2, on the relaxations' k-points, kept 1.0 μB a cell, which the values leave out.", "rev-vdW-DF2": -0.88, "r²SCAN+rVV10": -0.75, "optB88-vdW": -0.86, "BEEF-vdW": -0.78}, {"member": "R = phenyl", "note": "This layer is overcrowded: in rev-vdW-DF2 that of 3.40 per nm², at -2.83 eV a molecule, is lower even per area. Not every molecule has a bond to the face, going by distances. A run with spin in rev-vdW-DF2, on the relaxations' k-points, kept 0.5 μB a cell, which the values leave out.", "rev-vdW-DF2": 0.73, "r²SCAN+rVV10": 0.87, "optB88-vdW": 0.72, "BEEF-vdW": 0.76}, {"member": "R = octyl", "note": "Not every molecule has a bond to the face, going by distances. Protons moved as it relaxed. In each cell the molecules have given 1 to the face, where by the equation they give 2. The values are of the relaxed structure. A run with spin in rev-vdW-DF2, on the relaxations' k-points, kept 1.0 μB a cell, which the values leave out.", "rev-vdW-DF2": -0.84, "r²SCAN+rVV10": -0.7, "optB88-vdW": -0.82, "BEEF-vdW": -0.73}, {"member": "R = dodecyl", "note": "Not every molecule has a bond to the face, going by distances. Protons moved as it relaxed. In each cell the molecules have given 1 to the face, where by the equation they give 2. The values are of the relaxed structure. A run with spin in rev-vdW-DF2, on the relaxations' k-points, kept 1.0 μB a cell, which the values leave out.", "rev-vdW-DF2": -1.02, "r²SCAN+rVV10": -0.88, "optB88-vdW": -1.0, "BEEF-vdW": -0.9}, {"member": "R = octadecyl", "note": "The layer's relaxation hadn't ended, at a largest force of 0.06 eV/Å. Not every molecule has a bond to the face, going by distances. A run with spin in rev-vdW-DF2, on the relaxations' k-points, kept 0.9 μB a cell, which the values leave out.", "rev-vdW-DF2": 0.35, "r²SCAN+rVV10": 0.54, "optB88-vdW": 0.36, "BEEF-vdW": 0.43}], "agreement": {"margin": 0.3, "all methods": {"on_each_member's_sign": {"agree": 5, "disagree": 0}, "on_each_pair's_order": {"agree": 7, "disagree": 0, "too_close_to_tell": 3}}, "r²SCAN+rVV10 against rev-vdW-DF2": {"on_each_member's_sign": {"agree": 5, "disagree": 0}, "on_each_pair's_order": {"agree": 7, "disagree": 0, "too_close_to_tell": 3}, "mean_difference": 0.148, "mean_absolute_difference_as_percent_of_the_mean_size": 19.4, "mean_absolute_difference_in_changes_between_members_as_percent_of_their_mean_size": 2.5}, "optB88-vdW against rev-vdW-DF2": {"on_each_member's_sign": {"agree": 5, "disagree": 0}, "on_each_pair's_order": {"agree": 7, "disagree": 0, "too_close_to_tell": 3}, "mean_difference": 0.012, "mean_absolute_difference_as_percent_of_the_mean_size": 2.1, "mean_absolute_difference_in_changes_between_members_as_percent_of_their_mean_size": 1.5}, "BEEF-vdW against rev-vdW-DF2": {"on_each_member's_sign": {"agree": 5, "disagree": 0}, "on_each_pair's_order": {"agree": 7, "disagree": 0, "too_close_to_tell": 3}, "mean_difference": 0.088, "mean_absolute_difference_as_percent_of_the_mean_size": 11.5, "mean_absolute_difference_in_changes_between_members_as_percent_of_their_mean_size": 4.4}}}]}